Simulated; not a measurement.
{"material": "amorphous Si₉₁Sc₉ oxide", "family": "silicate, aluminate and oxynitride glasses", "design": {"Al": 0, "Mg": 0, "Sr": 0, "La": 0, "Y": 0, "Sc": 9, "Ta": 0, "Ti": 0, "nitrogen": 0}, "nominal_atomic_percent": {"Si": 30.8, "Sc": 3.05, "O": 66.16}, "method": "One small cell of this glass, which a learned potential quenched from the melt. r²SCAN in the DFT code relaxed the atoms without spin, in a cell whose volume the potential had set, and HSE06 was run on the result. A gap lies between a cell's highest filled and lowest empty levels at Γ, so tail and defect states count. The formation energy is from the elements' crystals and O₂ and N₂ molecules, with no correction. The quench is many orders of magnitude faster than any real melt's, and the glass has no hydrogen or pores, so a deposited film may be denser or lighter. This composition may crystallise or unmix when it is really melted.", "check_against_measurements": "None of these values has been checked against measurements.", "atoms_in_the_cell": {"O": 54, "Sc": 4, "Si": 24}, "shows_crystalline_order": false, "formation_energy_ev_per_atom": -2.996, "r2scan_gap_ev": 4.915, "hse06_gap_ev": 6.221, "relaxation": {"converged": true, "steps": 7, "energy_change_ev": -0.104, "largest_force_left_ev_per_angstrom": 0.046}, "structure_from_the_learned_potential": {"cubic_cell_side_angstrom": 10.691, "positions_angstrom": {"O": [[3.047, 7.361, 6.654], [1.231, 2.569, 3.426], [8.581, 3.955, 0.432], [6.367, 6.86, 5.981], [4.966, 4.236, 5.033], [8.887, 10.69, 3.473], [8.605, 8.883, 1.599], [0.765, 9.406, 9.579], [2.709, 10.51, 7.799], [9.597, 5.108, 6.498], [4.099, 8.87, 2.798], [6.636, 1.028, 4.705], [4.409, 6.386, 3.719], [2.461, 9.744, 0.961], [4.62, 0.454, 1.448], [8.863, 7.786, 6.81], [8.34, 0.753, 1.096], [7.058, 4.502, 2.694], [4.542, 10.498, 9.586], [10.687, 10.453, 1.407], [2.114, 3.025, 0.985], [0.008, 7.383, 1.443], [9.18, 7.615, 9.969], [8.922, 0.209, 5.981], [8.218, 10.214, 9.365], [4.94, 7.036, 1.146], [0.084, 0.209, 7.66], [8.307, 6.353, 1.485], [7.321, 9.17, 4.948], [3.331, 1.927, 5.046], [2.462, 5.222, 5.329], [10.477, 4.2, 9.326], [2.472, 6.943, 2.006], [1.447, 0.92, 9.999], [6.416, 5.159, 0.124], [2.327, 3.808, 9.158], [6.484, 1.363, 10.29], [3.216, 4.191, 3.036], [9.823, 2.56, 6.654], [0.816, 4.947, 2.176], [4.931, 1.268, 7.328], [5.078, 9.299, 7.343], [2.524, 0.253, 3.257], [0.801, 0.903, 5.284], [7.496, 3.716, 5.757], [3.886, 4.832, 0.255], [4.908, 6.59, 9.169], [4.172, 2.297, 10.272], [8.16, 3.93, 8.323], [0.529, 7.003, 5.679], [1.367, 5.967, 10.422], [9.067, 1.932, 9.609], [1.298, 5.737, 7.768], [8.572, 6.732, 4.699]], "Sc": [[6.762, 5.089, 4.527], [9.46, 8.976, 8.649], [5.215, 2.133, 5.599], [4.848, 7.405, 7.377]], "Si": [[7.864, 0.02, 4.739], [9.136, 10.355, 1.933], [9.055, 3.54, 9.642], [1.131, 10.311, 0.303], [8.005, 0.866, 10.216], [7.566, 4.947, 1.233], [9.71, 6.576, 5.924], [3.983, 7.305, 2.407], [3.719, 4.999, 4.325], [1.879, 6.331, 6.379], [7.614, 7.782, 5.621], [8.714, 3.76, 6.799], [4.971, 0.959, 10.609], [3.465, 10.224, 2.161], [3.15, 3.48, 10.51], [5.029, 5.937, 10.619], [10.263, 1.045, 6.312], [9.176, 7.544, 0.882], [4.377, 10.597, 7.953], [1.174, 6.298, 1.316], [1.805, 3.676, 2.424], [1.181, 4.953, 9.159], [1.372, 0.014, 8.626], [2.02, 1.41, 4.299]]}}, "structure_relaxed_by_dft": {"cubic_cell_side_angstrom": 10.691, "positions_angstrom": {"O": [[3.018, 7.391, 6.729], [1.208, 2.588, 3.422], [8.541, 3.917, 0.427], [6.37, 6.858, 6.019], [4.988, 4.261, 5.029], [8.899, 10.658, 3.466], [8.592, 8.851, 1.577], [0.744, 9.388, 9.531], [2.68, 10.539, 7.719], [9.601, 5.12, 6.533], [4.076, 8.904, 2.811], [6.635, 1.008, 4.695], [4.39, 6.424, 3.743], [2.429, 9.701, 0.945], [4.567, 0.462, 1.415], [8.882, 7.79, 6.811], [8.272, 0.72, 1.112], [7.042, 4.5, 2.696], [4.436, 10.543, 9.557], [10.649, 10.456, 1.346], [2.166, 3.044, 1.006], [0.033, 7.406, 1.455], [9.221, 7.561, 9.979], [8.922, 0.249, 5.959], [8.263, 10.16, 9.384], [4.972, 7.076, 1.177], [0.064, 0.231, 7.659], [8.365, 6.306, 1.505], [7.334, 9.17, 4.978], [3.331, 1.922, 4.997], [2.493, 5.241, 5.372], [10.493, 4.139, 9.362], [2.485, 6.946, 2.0], [1.473, 0.88, 9.975], [6.433, 5.209, 0.115], [2.369, 3.83, 9.176], [6.473, 1.294, 10.219], [3.204, 4.217, 3.063], [9.853, 2.573, 6.642], [0.814, 4.955, 2.171], [4.926, 1.28, 7.289], [5.079, 9.318, 7.356], [2.487, 0.282, 3.203], [0.81, 0.908, 5.268], [7.536, 3.707, 5.744], [3.893, 4.891, 0.296], [4.901, 6.642, 9.195], [4.239, 2.369, 10.272], [8.17, 3.886, 8.322], [0.54, 7.003, 5.698], [1.356, 5.956, 10.431], [9.064, 1.886, 9.622], [1.271, 5.718, 7.785], [8.567, 6.711, 4.723]], "Sc": [[6.789, 5.07, 4.534], [9.466, 8.909, 8.67], [5.204, 2.111, 5.567], [4.838, 7.429, 7.409]], "Si": [[7.87, 0.019, 4.729], [9.114, 10.331, 1.914], [9.047, 3.499, 9.651], [1.113, 10.282, 0.266], [8.0, 0.82, 10.217], [7.559, 4.937, 1.233], [9.715, 6.57, 5.928], [3.987, 7.333, 2.421], [3.727, 5.024, 4.339], [1.891, 6.337, 6.419], [7.621, 7.775, 5.64], [8.74, 3.757, 6.806], [4.943, 0.971, 10.59], [3.427, 10.225, 2.129], [3.191, 3.519, 10.534], [5.037, 5.99, 10.642], [10.276, 1.051, 6.301], [9.2, 7.515, 0.901], [4.348, 10.621, 7.926], [1.185, 6.3, 1.318], [1.81, 3.698, 2.433], [1.183, 4.929, 9.185], [1.369, 0.008, 8.59], [2.007, 1.426, 4.268]]}}, "run_times": ["a learned potential's quench at 7 K/ps in LAMMPS, 4 melts to a run, 4 runs (399 atoms): 3,939 to 4,298 s each on 4 vCPUs (AMD EPYC).", "a learned potential's quench of 6 small cells in LAMMPS (80 atoms): 202 s on 4 vCPUs (AMD EPYC).", "r²SCAN relaxation, 6 runs (80 to 82 atoms): 20 to 46 s each on 16 vCPUs (AMD EPYC, Intel Xeon).", "r²SCAN single point, 6 runs (80 to 82 atoms): 6 to 11 s each on 16 vCPUs (AMD EPYC, Intel Xeon).", "HSE06 single point, 6 runs (80 to 82 atoms): 11 to 22 s each on 16 vCPUs (AMD EPYC, Intel Xeon)."]}